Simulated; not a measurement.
{"formula": "RbGdSiSe4", "space_group": "P2_1", "property": "Bader charges", "method": {"name": "r²SCAN+rVV10, with Bader's analysis of the density", "program": "our DFT code", "known_error": "In our tests on over 100 crystals, our DFT code's and VASP's mean charges of an element differed by 0.01 e in the median, and by about 0.3 e at most, in perchlorates, where our DFT code's match a calculation with all the electrons."}, "notes": ["A Bader charge is not an oxidation state: in a salt it's usually smaller, and in an alloy it also counts how the atoms share the space.", "Our own script averages the atoms' charges, and gives any maximum of the density on a bond between two like atoms of a non-metal or metalloid to those atoms.", "The remaining notes are on the crystal's structure and ground state.", "The gap in r²SCAN+rVV10 is typically 20 to 30% too narrow, by our tests.", "r²SCAN+rVV10 can choose the wrong magnetic order, or give one to a crystal that really has none."], "caution": "The crystal's structure or ground state is in some doubt; see the notes after the results.", "values": {"mean_charges_e": {"Rb": 0.83, "Gd": 1.89, "Si": 2.26, "Se": -1.24}, "mean_basin_volumes_Å3": {"Rb": 28.8, "Gd": 17.7, "Si": 7.7, "Se": 36.6}}, "structure": {"cell": {"a": 6.642, "b": 6.955, "c": 9.195, "beta": 108.84}, "sites": [["Rb", "2a", 0.2411, 0, 0.4375], ["Gd", "2a", 0.2684, 0.0179, 0.95], ["Si", "2a", 0.2886, 0.4818, 0.1752], ["Se", "2a", 0.0779, 0.4283, 0.9301], ["Se", "2a", 0.0942, 0.4852, 0.3346], ["Se", "2a", 0.464, 0.7433, 0.7791], ["Se", "2a", 0.4915, 0.7519, 0.205]], "relaxed_in": "r²SCAN+rVV10", "starting_structure": "a guess, made by putting other elements into another crystal's structure, and relaxing or resizing it with learned potentials"}, "ground_state": {"method": "r²SCAN+rVV10", "program": "our DFT code", "energy_above_hull_meV_per_atom": 0, "magnetic_order": "antiferromagnetic", "kind_of_order_is_decided_in_this_method": false}, "notes_on_the_results": {"notes": ["The remaining notes are on the crystal's structure and ground state.", "The magnetic order is undecided, since the lowest states are too close to rank with confidence."]}, "run_times": {"this_property": ["Our DFT code, r²SCAN+rVV10 single point with Bader charges (14 atoms, 96 k-points, spin-polarised): 3.2 min on 16 vCPUs (Intel Xeon)."]}}